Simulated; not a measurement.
{"property": "nucleation of a metal on a surface: a small cluster, flat against heaped", "metal": "Mo", "atoms": 3, "substrate": "Al(111)", "series": ["Mo clusters on Al(111), by the number of atoms", "Clusters of 3 atoms on Al(111), by the metal", "Clusters of 3 Mo atoms, by the substrate"], "slab": "The slab was cut from the bulk crystal, and its lowest 32 atoms are held. Its cell has 64 atoms.", "method": "Plane-wave PAW DFT, with a dipole correction, a 3×3 k-mesh and 0.15 eV of Gaussian smearing, from which the energies are extrapolated to none. r²SCAN+rVV10 (cutoff 450 eV) chose the structures. RPBE (420 eV) and PBEsol (420 eV) relaxed those again wherever they give a value, with no wider search. Each of these has its own lattice constant. In the DFT code each final energy had a search for lower electronic states with collinear spins, which doesn't try every magnetic order. There is no spin–orbit, zero-point or thermal term, and no vibrations were calculated. The free atom is in each method's lowest state, which needn't be the real atom's.", "search": "The learned potentials PET-MAD-S v1.6.0 and PET-OMat-S v1.0.0 (with D3) relaxed 200 random, grown and altered starts, and any that split or came within 4.3 Å of its periodic image was dropped. r²SCAN+rVV10 at 450 eV on a 2×2 k-mesh shifted off Γ began to relax 6 of their low structures, and went on with 2, of which 2 had the full settings. A potential also chose some of the relaxations' steps, but every structure here ends on DFT's own forces (at most 0.06 eV/Å, or 0.08 in the other relaxed methods).", "definitions": "A cluster is heaped if an atom sits on top of others, or stands over 1.2 Å above one and clearly further from the slab, so an upright one counts. Any other is called flat, and can be tilted, puckered or even three-dimensional. Either may be a saddle. One under which a bond of the slab has parted counts apart, as reacted. Reactions, alloying and defects weren't searched for. But for their difference, the energies are of the lower of flat and heaped, and a positive binding is a gain.", "known_errors": "This method missed our own marks against measurements. In r²SCAN+rVV10, dimers' binding on metals had a median error of 47% (0.09 eV; always guessing the measured median gives 34%), too strong in 6 of 14, with the right sign in 10 of 11 changes over 0.1 eV. Lone atoms' binding, nearly all on metals, had a median error of 26% (0.53 eV; always guessing the measured median gives 15%), too strong in 21 of 26, with the right sign in 48 of 62 changes over 0.1 eV. Whether the flat cluster of six is the lower gave the observed wetting in 50 of 59 pairs, and wrongly said 'wets' in 9 and 'does not wet' in 0, while guessing that metals alone are wetted gets 50. No nitride, silica or passivated face was among these. A search of twice the effort from another seed, on 25 random pairs of this sort, ended over 0.1 eV lower for 8 of 129 structures and as much higher for 1 (by at most 1.2 eV, or 11% of that one's binding against free atoms). It found 6 forms that the first hadn't, and missed 3. With a denser mesh (and a metal one layer thicker) or a wider sheet, the binding per atom of 12 clusters of four against free atoms moved by at most 0.09 eV (2%). Heaped less flat moved by at most 0.11 eV (10% of its mean size), but for one case whose new search missed the lowest heap, by 2.0 eV.", "doubts": ["Some of these results are doubtful; see the notes after them."], "energies_eV": {"binding per atom, against lone adatoms": {"r²SCAN+rVV10": 1.23, "RPBE": 1.22, "PBEsol": 1.4}, "binding of the last atom, against a lone adatom": {"r²SCAN+rVV10": 1.95, "RPBE": 1.86, "PBEsol": 2.13}, "energy per atom over the bulk metal": {"r²SCAN+rVV10": 2.17, "RPBE": 1.78, "PBEsol": 2.07}, "binding per atom, against free atoms": {"r²SCAN+rVV10": 3.82, "RPBE": 3.88, "PBEsol": 5.05}}, "agreement_on_the_sign": {"binding per atom, against lone adatoms": "all 3 methods agree"}, "forms_not_found": {"heaped": "The potentials' search gave no heaped structure, so DFT tried none."}, "reacted_over_the_lowest_intact_in_r²SCAN+rVV10_eV": -2.17, "structures_in_r²SCAN+rVV10": {"surface_cell_ang": [[11.28, 0.0], [5.64, 9.77]], "flat": {"shape": "planar", "raised_atoms": 0, "distances_between_neighbours_ang": [2.37, 2.39, 2.45], "each_atom's_nearest_in_the_slab_ang": ["Al 2.58, Al 2.61, Al 2.75, Al 2.78", "Al 2.56, Al 2.61, Al 2.75, Al 2.78", "Al 2.59, Al 2.62, Al 2.79, Al 2.79"], "heights_over_the_clean_slab's_highest_atom_but_H_ang": [1.92, 1.91, 1.92], "largest_move_of_a_slab_atom_but_H_ang": 0.57, "atoms'_Hirshfeld_moments_muB": [0.5, 0.6, 0.2], "moment_of_the_cell_muB": 1.5, "work_function_eV": 3.94, "binding_within_the_cluster_lifted_off_and_frozen_eV": 3.52, "binding_of_that_frozen_cluster_to_the_slab_eV": 7.94, "distance_to_its_periodic_image_ang": 9.2, "atoms_from_its_middle_ang": ["Mo -1.40 0.03 0.00", "Mo 0.72 -1.21 -0.01", "Mo 0.68 1.18 0.01"], "nearest_slab_atoms_ang": ["Al 1.45 -2.54 -2.08", "Al -2.93 -0.01 -2.07", "Al 1.42 2.52 -2.07", "Al -0.02 -0.02 -2.21", "Al 2.77 -0.01 -1.39", "Al -1.41 2.40 -1.39", "Al -1.39 -2.41 -1.35"]}, "reacted": {"shape": "planar", "distances_between_neighbours_ang": [2.18, 2.48, 2.71], "each_atom's_nearest_in_the_slab_ang": ["Al 2.70, Al 2.70, Al 2.70, Al 2.72, Al 2.73, Al 2.80", "Al 2.62, Al 2.62, Al 2.74", "Al 2.64, Al 2.68, Al 2.83"], "heights_over_the_clean_slab's_highest_atom_but_H_ang": [-0.15, 2.05, 1.96], "slab_bonds_parted": {"Al–Al": 11}, "largest_move_of_a_slab_atom_but_H_ang": 2.86, "atoms'_Hirshfeld_moments_muB": [0.0, 0.5, -0.1], "moment_of_the_cell_muB": 0.5, "work_function_eV": 3.88, "distance_to_its_periodic_image_ang": 9.1, "atoms_from_its_middle_ang": ["Mo -0.09 -0.63 -1.44", "Mo 1.13 0.37 0.77", "Mo -1.04 0.25 0.67"], "nearest_slab_atoms_ang": ["Al 1.36 1.95 -1.31", "Al -0.02 2.72 0.91", "Al -1.55 1.97 -1.26", "Al 1.33 -1.33 -3.62", "Al -1.51 -1.33 -3.62", "Al -1.48 -2.93 -1.27", "Al 1.31 -2.94 -1.27", "Al -0.11 1.10 -3.55", "Al 2.70 -0.54 -1.29", "Al -2.90 -0.52 -1.32"]}}, "lone_adatom": {"binding_against_the_free_atom_eV": {"r²SCAN+rVV10": 2.59, "RPBE": 2.66, "PBEsol": 3.65}, "in_r²SCAN+rVV10": {"each_atom's_nearest_in_the_slab_ang": ["Al 2.50, Al 2.50, Al 2.71, Al 2.81"], "heights_over_the_clean_slab's_highest_atom_but_H_ang": [1.76], "largest_move_of_a_slab_atom_but_H_ang": 0.34, "atoms'_Hirshfeld_moments_muB": [2.8], "moment_of_the_cell_muB": 2.9, "work_function_eV": 3.83}}, "free_atom's_unpaired_electrons": {"r²SCAN+rVV10": 6.0, "RPBE": 6.0, "PBEsol": 6.0}, "bulk_metal_cohesive_energy_eV": {"r²SCAN+rVV10": 5.99, "RPBE": 5.65, "PBEsol": 7.12}, "clean_slab_in_r²SCAN+rVV10": {"work_function_eV": 4.14}, "other_runs": "Those of the lone adatom, the clean slab and the other references are in this pair's record of two atoms, and each smaller cluster's in its own.", "notes_on_the_results": {"doubts": ["With 2 and 3 Mo a reacted structure lies lower in r²SCAN+rVV10, so the intact ones that the energies use are only metastable."]}, "run_times": ["search for a cluster's structures on the learned potential PET-MAD-S v1.6.0 (67 atoms): 276 s on 8 vCPUs (Intel Xeon).", "search for a cluster's structures on the learned potential PET-OMat-S v1.0.0 (67 atoms): 294 s on 8 vCPUs (AMD EPYC).", "r²SCAN+rVV10 points of a first look at a cluster (first steps chosen on PET-MAD-S v1.6.0, corrected to them), in the DFT code, 4 runs (67 atoms): 122 to 224 s each on 8 vCPUs (AMD EPYC, Intel Xeon).", "r²SCAN+rVV10 points of a first look at a cluster (first steps chosen on PET-OMat-S v1.0.0, corrected to them), in the DFT code, 2 runs (67 atoms): 71 to 117 s each on 8 vCPUs (AMD EPYC).", "r²SCAN+rVV10 points that relax a cluster, with the search for lower states (first steps chosen on PET-OMat-S v1.0.0, corrected to them), in the DFT code, 2 runs (67 atoms): 585 to 867 s each on 16 vCPUs (Intel Xeon).", "RPBE points that relax a cluster, with the search for lower states (first steps chosen on PET-OMat-S v1.0.0, corrected to them), in the DFT code (67 atoms): 260 s on 16 vCPUs (AMD EPYC).", "PBEsol points that relax a cluster, with the search for lower states (first steps chosen on PET-OMat-S v1.0.0, corrected to them), in the DFT code (67 atoms): 275 s on 16 vCPUs (Intel Xeon).", "r²SCAN+rVV10 single points of a cluster lifted off its slab, with the search for lower states, in the DFT code (3 atoms): 143 s on 8 vCPUs (AMD EPYC)."]}